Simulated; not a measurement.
{"series": "Pairs of Al on a site of C with a defect on a site of C in diamond, at the charge +1", "what_changes": "the partner", "about": "These values are gathered from the members' own records, and the series may have further members that aren't given here. A pair of members is compared in the methods that have both. The methods disagree on it if two put it in opposite orders, each by more than any stated margin, and it's otherwise too close to tell if one is within that margin. Signs are counted likewise. A percentage is null where the mean size is within the margin. Agreement between methods doesn't show that they're right.", "quantities": [{"quantity": "the relaxation volume with the Fermi level tied to the conduction band's edge, in Å³", "methods_and_checks": ["Plane-wave PAW DFT, from supercells' stresses, with each method on its own lattice. Against measurements, and as a share of their mean size, HSE06 missed the volumes of 12 dopants in Si, Ge, GaAs and diamond by 20% on average, the pressure shifts of 16 levels in Si, Ge, GaAs and InP by 19%, and the traceless dipoles of 6 defects in Si and diamond by 26%, with every clear sign right. Most of those levels' shifts are largely the band's own. No other host was checked, and so no oxide or nitride."], "members": [{"member": "Al on a site of C", "HSE06": 16.8, "DD-r²SCAN": 16.8, "r²SCAN": 17.2}, {"member": "As on a site of C", "note": "In the search this pair lay above its separated parts at every Fermi level, so it isn't bound, and would last only while they can't move.", "HSE06": 19.4, "DD-r²SCAN": 19.5, "r²SCAN": 19.9}, {"member": "B on a site of C", "HSE06": 11.2, "DD-r²SCAN": 11.3, "r²SCAN": 11.6}, {"member": "Be on a site of C", "HSE06": 10.1, "DD-r²SCAN": 10.2, "r²SCAN": 10.3}, {"member": "Ge on a site of C", "HSE06": 18.1, "DD-r²SCAN": 18.2, "r²SCAN": 18.6}, {"member": "Mg on a site of C", "HSE06": 17.5, "DD-r²SCAN": 17.6, "r²SCAN": 17.9}, {"member": "N on a site of C", "HSE06": 10.1, "DD-r²SCAN": 10.2, "r²SCAN": 10.4}, {"member": "O on a site of C", "HSE06": 11.3, "DD-r²SCAN": 11.5, "r²SCAN": 11.8}, {"member": "S on a site of C", "HSE06": 17.3, "DD-r²SCAN": 17.5, "r²SCAN": 17.8}, {"member": "Si on a site of C", "HSE06": 15.9, "DD-r²SCAN": 16.0, "r²SCAN": 16.4}, {"member": "Sn on a site of C", "HSE06": 22.9, "DD-r²SCAN": 23.0, "r²SCAN": 23.5}], "agreement": {"margin": 0.7, "all methods": {"on_each_member's_sign": {"agree": 11, "disagree": 0}, "on_each_pair's_order": {"agree": 48, "disagree": 0, "too_close_to_tell": 7}}, "DD-r²SCAN against HSE06": {"on_each_member's_sign": {"agree": 11, "disagree": 0}, "on_each_pair's_order": {"agree": 48, "disagree": 0, "too_close_to_tell": 7}, "mean_difference": 0.109, "mean_absolute_difference_as_percent_of_the_mean_size": 0.7, "mean_absolute_difference_in_changes_between_members_as_percent_of_their_mean_size": 1.0}, "r²SCAN against HSE06": {"on_each_member's_sign": {"agree": 11, "disagree": 0}, "on_each_pair's_order": {"agree": 49, "disagree": 0, "too_close_to_tell": 6}, "mean_difference": 0.436, "mean_absolute_difference_as_percent_of_the_mean_size": 2.8, "mean_absolute_difference_in_changes_between_members_as_percent_of_their_mean_size": 2.5}}}]}